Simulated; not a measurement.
{"material": "P2₁/c ZrO₂(11-1) on P2₁/c TaON(11-1)", "family": "junctions of semiconductors and insulators", "design": {"substrate": "TaON", "film": "ZrO2", "fit": 1}, "method": "One abrupt interface between two stoichiometric slabs in vacuum, at 0 K, with the film strained to the substrate. Indices are on the axes of each space group's standard setting. Each crystal was relaxed beforehand in r²SCAN+rVV10 in VASP. The learned potential PET-MAD ranked its faces and endings, and with D3 chose the arrangement, and but for magnetic metals and some other magnets set the film's thinning and inner displacements and each slab's far face, which DFT holds as they are. r²SCAN+rVV10 in our DFT code (PAW, 480 eV, dipole correction) relaxed up to 6 Å on each side of the interface, and the same atoms of each slab alone, for up to three pairs of endings. The values are those of the pair with the highest work of separation less the cost of its two cuts, which is the potential's less what the bare slabs gain in DFT. Band edges are those of the unstrained bulk crystals in HSE06, plus any spin–orbit shift from r²SCAN in VASP, lined up by the atoms' potentials in each slab's middle, and followed to the interface along any field there.", "check_against_measurements": {"summary": "The valence offsets were compared with published measurements on 103 pairs, whatever face was measured, and the conduction offsets on 40, many of them derived from measured gaps. They were 0.91 and 0.93 eV off (root mean square). Half of the valence offsets were within 0.38 eV, but 19 missed by over 1 eV, and the worst by 3.9 eV. Sorted afterwards, those with a face that is said to be made neutral by a partly filled plane, or with a warning of a field, did no better than predicting no change, and those with a gap of over 6 eV were about 1.2 eV off. The work and the dipole are unchecked. About a fifth of the library was added after this comparison: most of its magnets, ordered alloys and semimetals, every crystal of over 24 atoms, and those with Pr, Nd or a noble gas.", "properties": {"valence offset": {"bar": "missed, with a mean error in a change of 0.92 eV, against a bar of 0.35 and 1.76 for predicting no change", "least_change_taken_as_resolved": "0.95 eV"}, "conduction offset": {"bar": "missed, with a mean error in a change of 0.70 eV, against a bar of 0.35 and 1.42 for predicting no change", "least_change_taken_as_resolved": "0.95 eV"}}}, "warnings": ["Nothing tests how far the two crystals would react in time, or whether this interface could be grown. Other faces, endings or oxygen contents can give very different values."], "substrate": {"formula": "TaON", "space_group": "P2_1/c", "lattice_lengths_A": [4.957, 5.031, 5.174], "face": "(11-1)", "cells_in_the_ending": 1, "outer_planes_before_relaxing": "O, N₂ at 0.4 Å, Ta₂O at 1.0 Å, Ta₂O at 1.4 Å", "on_the_relaxed_bare_face": "each element's outermost atom lies at a depth of 0.0 Å for O, 0.3 Å for N and 0.8 Å for Ta", "hse06_gap_eV": 3.08, "r2scan_rvv10_gap_without_spin_orbit_coupling_eV": 2.31, "spin_orbit_coupling_included": true, "bare_ionisation_energy_eV": 7.29, "bare_electron_affinity_eV": 4.21}, "film": {"formula": "ZrO2", "space_group": "P2_1/c", "lattice_lengths_A": [5.141, 5.22, 5.318], "face": "(11-1)", "cells_in_the_ending": 1, "outer_planes_before_relaxing": "O, O₂ at 0.5 Å, Zr₂O at 1.0 Å, Zr₂O at 1.4 Å", "on_the_relaxed_bare_face": "each element's outermost atom lies at a depth of 0.0 Å for O and 0.9 Å for Zr", "note": "The lattice lengths are the unstrained crystal's, and the bare levels the strained film's.", "hse06_gap_eV": 5.2, "r2scan_rvv10_gap_without_spin_orbit_coupling_eV": 4.13, "spin_orbit_coupling_included": true, "bare_ionisation_energy_eV": 8.03, "bare_electron_affinity_eV": 2.83}, "fit": "1 cell of ZrO₂(11-1) on 1 of TaON(11-1), with [101] along [101], in 41.5 Å² and 144 atoms; the film is strained by −3.1% and −3.7% in the plane and +2.7% along its normal", "values": {"valence_offset_eV": -1.18, "conduction_offset_eV": 0.94, "work_of_separation_J_per_m2": 2.83, "shortest_distance_across_A": 2.01, "interface_dipole_eV": -0.44, "alignment": "straddling (type I), with the lower conduction edge in TaON and the higher valence edge in TaON"}, "standard_errors": {}, "definitions": {"valence_offset_eV": "The film's valence edge less the substrate's.", "conduction_offset_eV": "The film's conduction edge less the substrate's.", "work_of_separation_J_per_m2": "The energy to part the interface into two relaxed slabs, with the film still strained.", "shortest_distance_across_A": "The shortest distance between an atom of the substrate and one of the film.", "interface_dipole_eV": "How far joining raises the film's levels against the substrate's, from where a common vacuum level puts them."}, "search": ["the learned potential PET-MAD, with D3's dispersion, relaxed 32 placings, and has a work of separation of 2.79 J/m² for this one", "TaON ends, before relaxing and in one cell of its face, in O, N₂ at 0.4 Å, Ta₂O at 1.0 Å, Ta₂O at 1.4 Å", "ZrO₂ ends, before relaxing and in one cell of its face, in O, O₂ at 0.5 Å, Zr₂O at 1.0 Å, Zr₂O at 1.4 Å"], "other_endings": [], "bonding": "shortest distance across 2.01 Å (O–Ta, the film's atom first); contacts within 1.17 times their covalent radii and 0.7 Å of both atoms' shortest: O–Ta 7.2 per nm² at 2.01–2.19 Å, Zr–O 2.4 per nm² at 2.09 Å, Zr–N 4.8 per nm² at 2.20–2.26 Å", "structure": {"cell_A": [[6.544, 0.0, 0.0], [3.104, 6.344, 0.0], [0.0, 0.0, 50.4]], "symbols": "O N N Ta O Ta Ta O Ta N N O O N N Ta O Ta Ta O Ta N N O O N N Ta O Ta Ta O Ta N N O O N N Ta O Ta Ta O Ta N N O O N N Ta O Ta Ta O Ta N N O O N N Ta O Ta Ta O Ta N N O O O O Zr O Zr Zr O Zr O O O O O O Zr O Zr Zr O Zr O O O O O O Zr O Zr Zr O Zr O O O O O O Zr O Zr Zr O Zr O O O O O O Zr O Zr Zr O Zr O O O O O O Zr O Zr Zr O Zr O O O", "substrate_atoms": 72, "positions_from_the_learned_potential_A": [[4.09, 2.14, 6.66], [1.19, 1.32, 6.96], [5.75, 4.39, 7.01], [5.87, 2.36, 7.43], [5.66, 0.14, 7.42], [4.27, 5.79, 7.67], [7.48, 5.06, 7.98], [2.9, 4.21, 7.71], [2.66, 2.19, 8.01], [3.01, 0.14, 8.44], [7.35, 3.15, 8.68], [4.77, 2.34, 9.03], [3.97, 6.03, 9.61], [7.83, 5.36, 9.99], [2.56, 2.02, 10.18], [5.97, 6.26, 10.48], [5.7, 4.27, 10.7], [7.72, 3.4, 10.73], [4.4, 2.72, 10.95], [6.41, 1.86, 11.04], [9.21, 6.25, 11.22], [3.02, 4.14, 11.48], [4.26, 0.79, 11.71], [1.55, 0.07, 12.04], [7.42, 3.72, 12.71], [4.73, 3.01, 13.05], [9.07, 6.0, 13.28], [2.87, 3.9, 13.53], [2.6, 1.92, 13.76], [4.59, 1.08, 13.81], [1.28, 0.36, 14.01], [6.38, 5.86, 14.05], [6.11, 3.89, 14.28], [6.45, 1.78, 14.54], [4.24, 4.77, 14.77], [8.1, 4.06, 15.1], [4.32, 1.37, 15.78], [1.63, 0.65, 16.11], [5.96, 3.65, 16.34], [6.31, 1.54, 16.6], [9.14, 5.91, 16.83], [4.59, 5.07, 16.87], [7.83, 4.35, 17.07], [3.27, 3.51, 17.12], [3.0, 1.53, 17.35], [6.45, 5.77, 17.6], [7.68, 2.42, 17.83], [4.99, 1.71, 18.17], [4.32, 5.36, 18.84], [8.17, 4.63, 19.18], [2.86, 1.3, 19.39], [6.3, 5.52, 19.66], [6.03, 3.55, 19.89], [1.48, 2.71, 19.94], [4.71, 1.99, 20.14], [6.71, 1.16, 20.18], [3.0, 5.53, 20.42], [3.34, 3.4, 20.68], [4.57, 0.07, 20.89], [4.98, 5.71, 21.23], [7.73, 3.05, 21.89], [5.07, 2.29, 22.24], [2.86, 5.29, 22.46], [3.2, 3.18, 22.75], [2.93, 1.2, 22.95], [4.94, 0.38, 23.02], [4.72, 5.99, 23.19], [6.71, 5.16, 23.28], [6.46, 3.17, 23.45], [6.79, 1.07, 23.71], [4.59, 4.08, 23.94], [1.87, 3.29, 24.29], [2.32, 1.9, 43.74], [5.14, 2.76, 43.35], [3.67, 6.02, 43.27], [7.1, 1.87, 42.87], [7.26, 3.99, 43.04], [5.26, 4.68, 42.58], [8.51, 5.36, 42.26], [6.55, 6.21, 42.32], [3.61, 1.89, 42.24], [3.4, 3.97, 41.74], [5.58, 0.98, 41.54], [1.65, 1.89, 41.19], [5.58, 4.26, 40.58], [8.23, 5.04, 40.18], [3.85, 2.04, 39.96], [3.65, 4.16, 39.6], [3.83, 6.17, 39.56], [5.32, 0.69, 39.35], [1.97, 1.35, 39.18], [6.58, 2.19, 38.92], [6.79, 4.19, 38.89], [6.54, 6.31, 38.56], [2.19, 3.32, 38.33], [4.87, 4.09, 37.97], [5.58, 0.27, 37.29], [1.72, 1.04, 36.94], [7.01, 4.39, 36.71], [3.66, 0.16, 36.37], [3.86, 2.16, 36.25], [1.93, 3.0, 36.08], [5.11, 3.69, 35.93], [3.18, 4.53, 35.76], [0.27, 0.19, 35.65], [6.57, 2.31, 35.31], [5.32, 5.65, 35.08], [4.89, 0.08, 34.72], [2.17, 2.6, 34.04], [4.84, 3.38, 33.68], [0.49, 0.38, 33.46], [6.79, 2.5, 33.11], [6.98, 4.49, 33.0], [5.05, 5.33, 32.83], [8.24, 6.03, 32.68], [3.2, 0.52, 32.51], [3.4, 2.52, 32.4], [3.15, 4.64, 32.05], [5.34, 1.64, 31.83], [1.47, 2.42, 31.47], [5.29, 4.94, 30.79], [7.97, 5.71, 30.43], [3.62, 2.71, 30.21], [3.37, 4.83, 29.87], [0.46, 0.49, 29.77], [5.08, 1.32, 29.58], [1.72, 2.02, 29.44], [6.33, 2.85, 29.24], [6.52, 4.85, 29.15], [3.17, 0.63, 28.81], [8.48, 3.97, 28.58], [4.61, 4.76, 28.23], [5.31, 0.95, 27.53], [1.46, 1.71, 27.18], [6.75, 5.04, 26.96], [3.41, 0.82, 26.65], [3.6, 2.81, 26.48], [8.22, 3.67, 26.35], [4.85, 4.36, 26.18], [2.93, 5.2, 26.06], [6.58, 0.84, 25.88], [6.32, 2.98, 25.53], [5.08, 6.31, 25.33], [4.63, 0.67, 24.97]], "relaxed_positions_A": [[4.09, 2.14, 6.66], [1.19, 1.32, 6.96], [5.75, 4.39, 7.01], [5.87, 2.36, 7.43], [5.66, 0.14, 7.42], [4.27, 5.79, 7.67], [7.48, 5.06, 7.98], [2.9, 4.21, 7.71], [2.66, 2.19, 8.01], [3.01, 0.14, 8.44], [7.35, 3.15, 8.68], [4.77, 2.34, 9.03], [3.97, 6.03, 9.61], [7.83, 5.36, 9.99], [2.56, 2.02, 10.18], [5.97, 6.26, 10.48], [5.7, 4.27, 10.7], [7.72, 3.4, 10.73], [4.4, 2.72, 10.95], [6.41, 1.86, 11.04], [9.21, 6.25, 11.22], [3.02, 4.14, 11.48], [4.26, 0.79, 11.71], [1.55, 0.07, 12.04], [7.42, 3.72, 12.71], [4.73, 3.01, 13.05], [9.07, 6.0, 13.28], [2.87, 3.9, 13.53], [2.6, 1.92, 13.76], [4.59, 1.08, 13.81], [1.28, 0.36, 14.01], [6.38, 5.86, 14.05], [6.11, 3.89, 14.28], [6.45, 1.78, 14.54], [4.24, 4.77, 14.77], [8.1, 4.06, 15.1], [4.32, 1.37, 15.78], [1.63, 0.65, 16.11], [5.96, 3.65, 16.34], [6.31, 1.54, 16.6], [9.14, 5.91, 16.83], [4.59, 5.07, 16.87], [7.83, 4.35, 17.07], [3.27, 3.51, 17.12], [3.0, 1.53, 17.35], [6.45, 5.77, 17.6], [7.68, 2.42, 17.83], [4.99, 1.71, 18.17], [4.32, 5.36, 18.84], [8.17, 4.64, 19.17], [2.86, 1.29, 19.4], [6.31, 5.53, 19.66], [6.03, 3.56, 19.88], [1.48, 2.71, 19.93], [4.72, 1.99, 20.14], [6.72, 1.16, 20.18], [3.0, 5.52, 20.41], [3.34, 3.41, 20.67], [4.58, 0.06, 20.9], [4.99, 5.7, 21.24], [7.73, 3.05, 21.89], [5.08, 2.29, 22.23], [2.86, 5.28, 22.47], [3.21, 3.19, 22.75], [2.94, 1.2, 22.94], [4.94, 0.37, 23.01], [4.73, 5.99, 23.18], [6.73, 5.16, 23.29], [6.47, 3.16, 23.44], [6.8, 1.07, 23.7], [4.61, 4.07, 23.94], [1.89, 3.29, 24.29], [2.32, 1.89, 43.74], [5.15, 2.76, 43.36], [3.68, 6.01, 43.27], [7.1, 1.86, 42.87], [7.26, 3.98, 43.05], [5.27, 4.67, 42.58], [8.52, 5.35, 42.27], [6.56, 6.21, 42.32], [3.62, 1.88, 42.25], [3.41, 3.96, 41.75], [5.58, 0.97, 41.54], [1.66, 1.89, 41.19], [5.59, 4.26, 40.58], [8.23, 5.04, 40.18], [3.85, 2.04, 39.96], [3.65, 4.15, 39.61], [3.83, 6.16, 39.57], [5.33, 0.69, 39.36], [1.97, 1.35, 39.19], [6.59, 2.19, 38.93], [6.79, 4.18, 38.89], [6.54, 6.3, 38.57], [2.2, 3.31, 38.34], [4.88, 4.08, 37.98], [5.59, 0.26, 37.3], [1.72, 1.04, 36.94], [7.02, 4.38, 36.71], [3.67, 0.16, 36.37], [3.86, 2.15, 36.26], [1.93, 2.99, 36.09], [5.12, 3.69, 35.94], [3.19, 4.53, 35.77], [0.28, 0.18, 35.65], [6.57, 2.3, 35.31], [5.33, 5.64, 35.09], [4.9, 0.07, 34.73], [2.17, 2.6, 34.05], [4.85, 3.37, 33.69], [0.5, 0.37, 33.46], [6.8, 2.49, 33.12], [6.99, 4.49, 33.01], [5.06, 5.33, 32.83], [8.24, 6.02, 32.69], [3.21, 0.52, 32.51], [3.4, 2.51, 32.4], [3.16, 4.63, 32.06], [5.35, 1.63, 31.83], [1.48, 2.41, 31.47], [5.3, 4.93, 30.8], [7.97, 5.7, 30.44], [3.63, 2.7, 30.21], [3.38, 4.83, 29.87], [0.47, 0.48, 29.78], [5.08, 1.32, 29.58], [1.72, 2.01, 29.44], [6.34, 2.85, 29.25], [6.53, 4.84, 29.15], [3.18, 0.62, 28.81], [8.48, 3.97, 28.58], [4.61, 4.76, 28.23], [5.32, 0.94, 27.54], [1.47, 1.7, 27.19], [6.76, 5.03, 26.96], [3.42, 0.82, 26.64], [3.61, 2.81, 26.48], [8.23, 3.66, 26.34], [4.86, 4.35, 26.17], [2.94, 5.2, 26.07], [6.58, 0.83, 25.88], [6.32, 2.97, 25.53], [5.09, 6.32, 25.32], [4.63, 0.66, 24.97]], "largest_force_eV_per_A": 0.007}, "notes_on_the_results": {"warnings": ["In the slab of ZrO₂, the elements' potentials have shifted from the bulk's by amounts that differ by 0.38 eV, and their mean places its edges."]}, "run_times": ["structure search with the learned potential PET-MAD and D3 (144 atoms): 546 s on 16 vCPUs (AMD EPYC).", "r²SCAN+rVV10 potentials and edges of a bulk crystal in our DFT code, 2 runs (12 atoms): 6 s each on 16 vCPUs (AMD EPYC).", "HSE06 band edges of a bulk crystal in our DFT code, 2 runs (12 atoms): 7 to 8 s each on 16 vCPUs (AMD EPYC).", "r²SCAN+rVV10 relaxation of a slab in our DFT code, 3 runs (72 to 144 atoms): 89 to 593 s each on 16 vCPUs (AMD EPYC).", "r²SCAN+rVV10 single point of a slab in our DFT code, 3 runs (72 to 144 atoms): 31 to 175 s each on 16 vCPUs (AMD EPYC)."]}